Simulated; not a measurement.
{"material": "Pm-3m Ba₃SnO(100) on Pmc2₁ AlInN₂(010) [wurtzite (10-10)]", "family": "metals on semiconductors and insulators", "design": {"substrate": "AlInN2", "film": "Ba3SnO", "fit": 1}, "method": "One abrupt interface between two stoichiometric slabs in vacuum, at 0 K, with the film strained to the substrate. Indices are on the axes of each space group's standard setting. Each crystal was relaxed beforehand in r²SCAN+rVV10 in VASP. The learned potential PET-MAD ranked its faces and endings, and with D3 chose the arrangement, and but for magnetic metals and some other magnets set the film's thinning and inner displacements and each slab's far face, which DFT holds as they are. r²SCAN+rVV10 in our DFT code (PAW, 480 eV, dipole correction) relaxed up to 6 Å on each side of the interface, and the same atoms of each slab alone, for up to three pairs of endings. The values are those of the pair with the highest work of separation less the cost of its two cuts, which is the potential's less what the bare slabs gain in DFT. Band edges are those of the unstrained bulk crystals in HSE06, plus any spin–orbit shift from r²SCAN in VASP, lined up by the atoms' potentials in each slab's middle, and followed to the interface along any field there.", "check_against_measurements": {"summary": "The barriers were compared with published measurements on 249 pairs, whatever face was measured and with a pair's two barriers related by its measured gap, and were 0.45 eV off for electrons and 0.53 for holes (root mean square), with the largest misses on wide gaps. Their differences between two substrates under one metal beat predicting none, though for electrons only narrowly without the gaps of over 5 eV, but those between two metals on one substrate didn't: they were 0.44 eV off against 0.38, though 70% of those measured at 0.2 eV or more had the right sign. The works were compared with those of 62 pairs, mostly from liquid drops on ceramics or glass and then raised by 28% (the median by which the solid metals' calculated surface energies exceed their liquids' measured surface tensions), and were 0.76 J/m² too high on average, most of all on nitrides, SiC and diamond, and their differences were worse than predicting none (1.04 against 0.54 J/m²). The dipole is unchecked. Where two metals' barriers were calculated to differ by 0.65 eV or more, the measured difference was typically a third of that, so a ranking of metals is the calculation's, and may not hold in real contacts. The 25 electron barriers that were calculated at 0.6 eV or less, with 1.5 eV or more for holes, were 0.5 eV too low on average. About a fifth of the library was added after this comparison: most of its magnets, ordered alloys and semimetals, every crystal of over 24 atoms, and those with Pr, Nd or a noble gas. Eleven electron barriers with those metals, seven of them Cr's, were then 0.77 eV off, or 0.43 without Cr on BN, which was 2.2 eV too low. Three more were stopped unfinished.", "properties": {"electron barrier": {"bar": "missed, with an error in a change of substrate of 0.63 eV, against a bar of 0.40 and 1.31 for predicting no change", "least_change_taken_as_resolved": "0.65 eV"}, "hole barrier": {"bar": "missed, with an error in a change of substrate of 0.80 eV, against a bar of 0.40 and 1.71 for predicting no change", "least_change_taken_as_resolved": "0.8 eV"}}, "failed": {"a barrier's change between two metals on one substrate": "an error of 0.44 eV, against a bar of 0.40 and 0.38 for predicting no change", "work of separation": "an error in a change of 1.04 J/m², against a bar of 0.45 and 0.54 for predicting no change"}}, "known_limit": "Against measurements of liquid metals on crystals with a gap, this method's works of separation did worse than predicting no change. They are those of ideal, clean faces, and can be many times the measured ones, above all on diamond, SiC and nitrides.", "warnings": ["Under this face, AlInN₂'s ordered cell has planes with unlike shares of In and Al, where a random alloy's are alike. So its bare levels and the values belong to this ordering and ending, and needn't be the alloy's.", "AlInN₂ is a small ordered cell, which stands for a crystal whose mixed atoms are usually disordered. Its gap and band edges may differ from a random one's by a few tenths of an eV.", "Nothing tests how far the two crystals would react in time, or whether this interface could be grown. Other faces, endings or oxygen contents can give very different values."], "caution": "Some of these results are doubtful; see the notes after them.", "substrate": {"formula": "AlInN2", "space_group": "Pmc2_1", "lattice_lengths_A": [3.288, 5.762, 5.368], "face": "(010)", "cells_in_the_ending": 1, "outer_planes_before_relaxing": "InN, AlN at 1.0 Å, AlN at 2.7 Å", "on_the_relaxed_bare_face": "each element's outermost atom lies at a depth of 0.0 Å for N, 0.1 Å for In and 0.8 Å for Al", "hse06_gap_eV": 2.51, "r2scan_rvv10_gap_without_spin_orbit_coupling_eV": 1.75, "spin_orbit_coupling_included": true, "bare_ionisation_energy_eV": 6.04, "bare_electron_affinity_eV": 3.53}, "film": {"formula": "Ba3SnO", "space_group": "Pm-3m", "lattice_lengths_A": [5.438, 5.438, 5.438], "face": "(100)", "cells_in_the_ending": 1, "outer_planes_before_relaxing": "BaSn, Ba₂O at 2.7 Å", "on_the_relaxed_bare_face": "each element's outermost atom lies at a depth of 0.0 Å for Ba, 0.5 Å for Sn and 2.8 Å for O", "note": "The lattice lengths are the unstrained crystal's, and the bare levels the strained film's.", "bare_work_function_eV": 3.01}, "fit": "3 cells of Ba₃SnO(100) on 5 of AlInN₂(010), with [010] along [001], in 88.3 Å² and 205 atoms; the film is strained by +0.8% and −1.3% in the plane and +0.4% along its normal", "values": {"electron_barrier_eV": 1.59, "hole_barrier_eV": 0.93, "work_of_separation_J_per_m2": 1.83, "shortest_distance_across_A": 2.51, "interface_dipole_eV": -2.11}, "standard_errors": {}, "definitions": {"electron_barrier_eV": "The substrate's conduction edge less the Fermi level.", "hole_barrier_eV": "The Fermi level less the substrate's valence edge.", "work_of_separation_J_per_m2": "The energy to part the interface into two relaxed slabs, with the film still strained.", "shortest_distance_across_A": "The shortest distance between an atom of the substrate and one of the film.", "interface_dipole_eV": "How far joining raises the film's levels against the substrate's, from where a common vacuum level puts them."}, "search": ["the learned potential PET-MAD, with D3's dispersion, relaxed 32 placings of 2 pairs of endings, and has a work of separation of 1.82 J/m² for this one", "AlInN₂ ends, before relaxing and in one cell of its face, in InN, AlN at 1.0 Å, AlN at 2.7 Å", "Ba₃SnO ends, before relaxing and in one cell of its face, in BaSn, Ba₂O at 2.7 Å", "AlInN₂'s indices are on its ordered cell's axes, and its (010) is the (10-10) face of its parent wurtzite"], "other_endings": ["in the same DFT with Ba₃SnO ending in Ba₂O, BaSn at 2.7 Å, which ranks 0.39 J/m² behind: electron barrier 0.32 eV, hole barrier 2.19 eV, dipole −1.23 eV and work of separation 1.44 J/m², with a bare work function of 2.62 eV for Ba₃SnO and O–In nearest across (its joined cell's furthest atom, of O, moved 0.63 Å)"], "bonding": "shortest distance across 2.51 Å (Ba–N, the film's atom first); contacts within 1.17 times their covalent radii and 0.7 Å of both atoms' shortest: Ba–N 5.7 per nm² at 2.51–3.15 Å, Sn–In 3.4 per nm² at 2.94–2.97 Å, Ba–Al 2.3 per nm² at 3.05–3.20 Å", "structure": {"cell_A": [[0.0, 5.368, 0.0], [-16.44, 0.0, 0.0], [0.0, 0.0, 50.4]], "symbols": "In N Al N N Al N In In N Al N N Al N In In N Al N N Al N In In N Al N N Al N In In N Al N N Al N In In N Al N N Al N In In N Al N N Al N In In N Al N N Al N In In N Al N N Al N In In N Al N N Al N In In N Al N N Al N In In N Al N N Al N In In N Al N N Al N In In N Al N N Al N In In N Al N N Al N In In N Al N N Al N In In N Al N N Al N In In N Al N N Al N In In N Al N N Al N In In N Al N N Al N In Ba Ba O Ba Sn Ba Ba O Ba Sn Ba Ba O Ba Sn Ba Ba O Ba Sn Ba Ba O Ba Sn Ba Ba O Ba Sn Ba Ba O Ba Sn Ba Ba O Ba Sn Ba Ba O Ba Sn", "substrate_atoms": 160, "positions_from_the_learned_potential_A": [[-13.15, 5.17, 6.77], [-13.15, 3.13, 6.61], [-11.51, 2.66, 7.39], [-11.51, 0.78, 7.63], [-11.51, 3.48, 9.15], [-11.51, 5.35, 9.37], [-13.15, 0.51, 10.19], [-13.15, 2.69, 10.25], [-13.15, 5.36, 12.28], [-13.15, 3.18, 12.36], [-11.51, 2.67, 13.22], [-11.51, 0.8, 13.38], [-11.51, 3.48, 14.92], [-11.51, 5.36, 15.07], [-13.15, 0.5, 15.94], [-13.15, 2.68, 16.01], [-13.15, 5.36, 18.04], [-13.15, 3.18, 18.12], [-11.51, 2.67, 18.99], [-11.51, 0.8, 19.14], [-11.51, 3.48, 20.68], [-11.51, 5.36, 20.83], [-13.15, 0.5, 21.7], [-13.15, 2.68, 21.78], [-13.16, 5.37, 23.81], [-13.14, 3.19, 23.88], [-11.5, 2.67, 24.77], [-11.5, 0.79, 24.85], [-11.51, 3.47, 26.5], [-11.48, 0.01, 26.56], [-13.13, 0.52, 27.41], [-13.24, 2.68, 27.54], [-9.87, 5.17, 6.77], [-9.86, 3.13, 6.61], [-8.22, 2.66, 7.39], [-8.22, 0.78, 7.63], [-8.22, 3.48, 9.15], [-8.22, 5.35, 9.37], [-9.86, 0.51, 10.19], [-9.87, 2.69, 10.25], [-9.86, 5.36, 12.28], [-9.86, 3.18, 12.36], [-8.22, 2.67, 13.22], [-8.22, 0.8, 13.38], [-8.22, 3.48, 14.92], [-8.22, 5.36, 15.07], [-9.86, 0.5, 15.94], [-9.86, 2.68, 16.01], [-9.86, 5.36, 18.04], [-9.86, 3.18, 18.12], [-8.22, 2.67, 18.99], [-8.22, 0.8, 19.14], [-8.22, 3.48, 20.68], [-8.22, 5.36, 20.83], [-9.86, 0.5, 21.7], [-9.86, 2.68, 21.78], [-9.86, 5.36, 23.78], [-9.86, 3.19, 23.89], [-8.22, 2.67, 24.77], [-8.23, 0.79, 24.85], [-8.21, 3.47, 26.5], [-8.25, 0.01, 26.57], [-9.87, 0.51, 27.46], [-9.86, 2.68, 27.69], [-6.58, 5.17, 6.77], [-6.58, 3.13, 6.61], [-4.93, 2.66, 7.39], [-4.93, 0.78, 7.63], [-4.93, 3.48, 9.15], [-4.93, 5.35, 9.37], [-6.58, 0.51, 10.19], [-6.58, 2.69, 10.25], [-6.58, 5.36, 12.28], [-6.58, 3.18, 12.36], [-4.93, 2.67, 13.22], [-4.93, 0.8, 13.38], [-4.93, 3.48, 14.92], [-4.93, 5.36, 15.07], [-6.58, 0.5, 15.94], [-6.58, 2.68, 16.01], [-6.58, 5.36, 18.04], [-6.58, 3.18, 18.12], [-4.93, 2.67, 18.99], [-4.93, 0.8, 19.14], [-4.93, 3.48, 20.68], [-4.93, 5.36, 20.83], [-6.58, 0.5, 21.7], [-6.58, 2.68, 21.78], [-6.57, 5.37, 23.81], [-6.58, 3.19, 23.88], [-4.92, 2.68, 24.73], [-4.93, 0.8, 24.88], [-4.9, 3.51, 26.4], [-4.89, 0.03, 26.63], [-6.59, 0.52, 27.41], [-6.48, 2.68, 27.54], [-3.29, 5.17, 6.77], [-3.29, 3.13, 6.61], [-1.64, 2.66, 7.39], [-1.65, 0.78, 7.63], [-1.65, 3.48, 9.15], [-1.64, 5.35, 9.37], [-3.29, 0.51, 10.19], [-3.29, 2.69, 10.25], [-3.29, 5.36, 12.28], [-3.29, 3.18, 12.36], [-1.64, 2.67, 13.22], [-1.64, 0.8, 13.38], [-1.64, 3.48, 14.92], [-1.64, 5.36, 15.07], [-3.29, 0.5, 15.94], [-3.29, 2.68, 16.01], [-3.29, 5.36, 18.04], [-3.29, 3.18, 18.12], [-1.64, 2.67, 18.99], [-1.64, 0.8, 19.14], [-1.64, 3.48, 20.68], [-1.64, 5.36, 20.83], [-3.29, 0.5, 21.7], [-3.29, 2.68, 21.78], [-3.31, 5.36, 23.78], [-3.28, 3.19, 23.87], [-1.64, 2.67, 24.74], [-1.64, 0.8, 24.79], [-1.64, 3.47, 26.47], [-1.64, 0.02, 26.48], [-3.22, 0.53, 27.4], [-3.32, 2.69, 27.6], [-0.0, 5.17, 6.77], [-0.0, 3.13, 6.61], [-14.8, 2.66, 7.39], [-14.8, 0.78, 7.63], [-14.8, 3.48, 9.15], [-14.8, 5.35, 9.37], [-0.0, 0.51, 10.19], [-0.0, 2.69, 10.25], [0.0, 5.36, 12.28], [0.0, 3.18, 12.36], [-14.8, 2.67, 13.22], [-14.8, 0.8, 13.38], [-14.8, 3.48, 14.92], [-14.8, 5.36, 15.07], [0.0, 0.5, 15.94], [0.0, 2.68, 16.01], [0.0, 5.36, 18.04], [0.0, 3.18, 18.12], [-14.8, 2.67, 18.99], [-14.8, 0.8, 19.14], [-14.8, 3.48, 20.68], [-14.8, 5.36, 20.83], [0.0, 0.5, 21.7], [0.0, 2.68, 21.78], [-16.42, 5.36, 23.78], [-0.0, 3.19, 23.87], [-14.8, 2.68, 24.73], [-14.8, 0.8, 24.88], [-14.82, 3.51, 26.4], [-14.82, 0.03, 26.63], [-0.06, 0.52, 27.4], [-16.4, 2.69, 27.59], [-7.09, 2.89, 43.79], [-9.84, 0.2, 43.74], [-7.09, 0.2, 43.59], [-7.1, 0.2, 41.03], [-9.83, 2.89, 41.22], [-7.09, 2.89, 38.3], [-9.83, 0.21, 38.3], [-7.09, 0.21, 38.3], [-7.09, 0.21, 35.57], [-9.83, 2.89, 35.57], [-7.02, 2.9, 32.72], [-9.83, 0.21, 32.98], [-7.08, 0.21, 33.01], [-7.53, 0.16, 29.75], [-9.83, 2.87, 30.59], [-1.61, 2.89, 43.79], [-4.36, 0.2, 43.74], [-1.61, 0.2, 43.59], [-1.61, 0.2, 41.03], [-4.35, 2.89, 41.22], [-1.61, 2.89, 38.3], [-4.35, 0.21, 38.3], [-1.61, 0.21, 38.3], [-1.61, 0.21, 35.57], [-4.35, 2.89, 35.57], [-1.61, 2.9, 32.6], [-4.37, 0.22, 32.78], [-1.62, 0.22, 32.93], [-1.64, 0.19, 29.54], [-4.55, 2.95, 30.25], [-12.57, 2.89, 43.79], [-15.32, 0.2, 43.74], [-12.57, 0.2, 43.59], [-12.58, 0.2, 41.03], [-15.32, 2.89, 41.22], [-12.57, 2.89, 38.3], [-15.31, 0.21, 38.3], [-12.57, 0.21, 38.3], [-12.57, 0.21, 35.57], [-15.31, 2.89, 35.57], [-12.65, 2.9, 32.72], [-15.3, 0.22, 32.77], [-12.6, 0.21, 33.01], [-12.11, 0.16, 29.72], [-15.12, 2.95, 30.24]], "relaxed_positions_A": [[-13.15, 5.17, 6.77], [-13.15, 3.13, 6.61], [-11.51, 2.66, 7.39], [-11.51, 0.78, 7.63], [-11.51, 3.48, 9.15], [-11.51, 5.35, 9.37], [-13.15, 0.51, 10.19], [-13.15, 2.69, 10.25], [-13.15, 5.36, 12.28], [-13.15, 3.18, 12.36], [-11.51, 2.67, 13.22], [-11.51, 0.8, 13.38], [-11.51, 3.48, 14.92], [-11.51, 5.36, 15.07], [-13.15, 0.5, 15.94], [-13.15, 2.68, 16.01], [-13.15, 5.36, 18.04], [-13.15, 3.18, 18.12], [-11.51, 2.67, 18.99], [-11.51, 0.8, 19.14], [-11.51, 3.48, 20.68], [-11.51, 5.36, 20.83], [-13.15, 0.5, 21.7], [-13.15, 2.68, 21.78], [-13.16, 5.37, 23.81], [-13.14, 3.19, 23.89], [-11.5, 2.67, 24.77], [-11.5, 0.79, 24.88], [-11.51, 3.47, 26.52], [-11.47, 0.0, 26.57], [-13.13, 0.5, 27.44], [-13.23, 2.64, 27.5], [-9.87, 5.17, 6.77], [-9.86, 3.13, 6.61], [-8.22, 2.66, 7.39], [-8.22, 0.78, 7.63], [-8.22, 3.48, 9.15], [-8.22, 5.35, 9.37], [-9.86, 0.51, 10.19], [-9.87, 2.69, 10.25], [-9.86, 5.36, 12.28], [-9.86, 3.18, 12.36], [-8.22, 2.67, 13.22], [-8.22, 0.8, 13.38], [-8.22, 3.48, 14.92], [-8.22, 5.36, 15.07], [-9.86, 0.5, 15.94], [-9.86, 2.68, 16.01], [-9.86, 5.36, 18.04], [-9.86, 3.18, 18.12], [-8.22, 2.67, 18.99], [-8.22, 0.8, 19.14], [-8.22, 3.48, 20.68], [-8.22, 5.36, 20.83], [-9.86, 0.5, 21.7], [-9.86, 2.68, 21.78], [-9.86, 5.36, 23.79], [-9.86, 3.19, 23.9], [-8.23, 2.67, 24.77], [-8.23, 0.79, 24.88], [-8.22, 3.47, 26.51], [-8.26, 0.0, 26.58], [-9.87, 0.47, 27.52], [-9.86, 2.65, 27.68], [-6.58, 5.17, 6.77], [-6.58, 3.13, 6.61], [-4.93, 2.66, 7.39], [-4.93, 0.78, 7.63], [-4.93, 3.48, 9.15], [-4.93, 5.35, 9.37], [-6.58, 0.51, 10.19], [-6.58, 2.69, 10.25], [-6.58, 5.36, 12.28], [-6.58, 3.18, 12.36], [-4.93, 2.67, 13.22], [-4.93, 0.8, 13.38], [-4.93, 3.48, 14.92], [-4.93, 5.36, 15.07], [-6.58, 0.5, 15.94], [-6.58, 2.68, 16.01], [-6.58, 5.36, 18.04], [-6.58, 3.18, 18.12], [-4.93, 2.67, 18.99], [-4.93, 0.8, 19.14], [-4.93, 3.48, 20.68], [-4.93, 5.36, 20.83], [-6.58, 0.5, 21.7], [-6.58, 2.68, 21.78], [-6.57, 5.37, 23.82], [-6.59, 3.19, 23.89], [-4.92, 2.67, 24.72], [-4.93, 0.8, 24.9], [-4.9, 3.5, 26.4], [-4.9, 0.01, 26.64], [-6.59, 0.5, 27.44], [-6.5, 2.64, 27.48], [-3.29, 5.17, 6.77], [-3.29, 3.13, 6.61], [-1.64, 2.66, 7.39], [-1.65, 0.78, 7.63], [-1.65, 3.48, 9.15], [-1.64, 5.35, 9.37], [-3.29, 0.51, 10.19], [-3.29, 2.69, 10.25], [-3.29, 5.36, 12.28], [-3.29, 3.18, 12.36], [-1.64, 2.67, 13.22], [-1.64, 0.8, 13.38], [-1.64, 3.48, 14.92], [-1.64, 5.36, 15.07], [-3.29, 0.5, 15.94], [-3.29, 2.68, 16.01], [-3.29, 5.36, 18.04], [-3.29, 3.18, 18.12], [-1.64, 2.67, 18.99], [-1.64, 0.8, 19.14], [-1.64, 3.48, 20.68], [-1.64, 5.36, 20.83], [-3.29, 0.5, 21.7], [-3.29, 2.68, 21.78], [-3.31, 5.36, 23.79], [-3.28, 3.19, 23.88], [-1.64, 2.67, 24.74], [-1.64, 0.8, 24.8], [-1.64, 3.47, 26.47], [-1.64, 0.01, 26.48], [-3.22, 0.49, 27.43], [-3.31, 2.66, 27.56], [-0.0, 5.17, 6.77], [-0.0, 3.13, 6.61], [-14.8, 2.66, 7.39], [-14.8, 0.78, 7.63], [-14.8, 3.48, 9.15], [-14.8, 5.35, 9.37], [-0.0, 0.51, 10.19], [-0.0, 2.69, 10.25], [0.0, 5.36, 12.28], [0.0, 3.18, 12.36], [-14.8, 2.67, 13.22], [-14.8, 0.8, 13.38], [-14.8, 3.48, 14.92], [-14.8, 5.36, 15.07], [0.0, 0.5, 15.94], [0.0, 2.68, 16.01], [0.0, 5.36, 18.04], [0.0, 3.18, 18.12], [-14.8, 2.67, 18.99], [-14.8, 0.8, 19.14], [-14.8, 3.48, 20.68], [-14.8, 5.36, 20.83], [0.0, 0.5, 21.7], [0.0, 2.68, 21.78], [-16.41, 5.36, 23.79], [-0.0, 3.19, 23.88], [-14.8, 2.67, 24.72], [-14.8, 0.8, 24.9], [-14.82, 3.5, 26.4], [-14.83, 0.01, 26.64], [-0.06, 0.5, 27.43], [-16.41, 2.66, 27.56], [-7.1, 2.86, 43.81], [-9.85, 0.18, 43.75], [-7.1, 0.18, 43.6], [-7.1, 0.18, 41.04], [-9.84, 2.86, 41.23], [-7.1, 2.87, 38.31], [-9.84, 0.18, 38.31], [-7.1, 0.18, 38.31], [-7.1, 0.18, 35.58], [-9.84, 2.87, 35.58], [-7.05, 2.87, 32.74], [-9.84, 0.18, 32.95], [-7.07, 0.19, 33.02], [-7.55, 0.14, 29.73], [-9.83, 2.84, 30.61], [-1.62, 2.86, 43.81], [-4.37, 0.18, 43.75], [-1.62, 0.18, 43.6], [-1.62, 0.18, 41.04], [-4.36, 2.86, 41.23], [-1.62, 2.87, 38.31], [-4.36, 0.18, 38.31], [-1.62, 0.18, 38.31], [-1.62, 0.18, 35.58], [-4.36, 2.87, 35.58], [-1.61, 2.88, 32.65], [-4.37, 0.2, 32.78], [-1.62, 0.2, 32.95], [-1.64, 0.16, 29.53], [-4.53, 2.93, 30.24], [-12.58, 2.86, 43.81], [-15.33, 0.18, 43.75], [-12.58, 0.18, 43.6], [-12.58, 0.18, 41.04], [-15.32, 2.86, 41.23], [-12.58, 2.87, 38.31], [-15.32, 0.18, 38.31], [-12.58, 0.18, 38.31], [-12.58, 0.18, 35.58], [-15.32, 2.87, 35.58], [-12.62, 2.87, 32.74], [-15.3, 0.2, 32.78], [-12.6, 0.19, 33.02], [-12.1, 0.14, 29.71], [-15.15, 2.94, 30.23]], "largest_force_eV_per_A": 0.022}, "notes_on_the_results": {"warnings": ["Ba₃SnO has few states at its Fermi level, which its faces, strain or doping can therefore move, and it's calculated without spin–orbit coupling."]}, "run_times": ["structure search with the learned potential PET-MAD and D3 (205 atoms): 284 s on 16 vCPUs (Intel Xeon).", "r²SCAN+rVV10 potentials and edges of a bulk crystal in our DFT code (8 atoms): 5 s on 16 vCPUs (AMD EPYC).", "HSE06 band edges of a bulk crystal in our DFT code (8 atoms): 9 s on 16 vCPUs (AMD EPYC).", "r²SCAN+rVV10 relaxation of a slab in our DFT code, 3 runs (45 to 205 atoms): 340 to 6,101 s each on 16 vCPUs (AMD EPYC, Intel Xeon).", "r²SCAN+rVV10 single point of a slab in our DFT code (205 atoms): 4,096 s on 60 vCPUs (Intel Xeon).", "r²SCAN+rVV10 relaxation of a slab in our DFT code, 2 runs (160 to 205 atoms): 137 to 2,097 s each on 16 vCPUs (AMD EPYC, Intel Xeon).", "r²SCAN+rVV10 single point of a slab in our DFT code, 2 runs (160 to 205 atoms): 241 to 644 s each on 60 vCPUs (Intel Xeon).", "r²SCAN+rVV10 single point of a slab in our DFT code, 2 runs (45 atoms): 211 to 385 s each on 16 vCPUs (AMD EPYC)."]}